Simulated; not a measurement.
{"property": "how strain changes a point defect's energies", "host": "α-Al2O3", "formula": "Al2O3", "defect": "Cl on a site of O", "symbol": "Cl_O", "method": "Plane-wave PAW DFT, in a supercell of 190 sites with one k-point away from Γ, Gaussian smearing of 0.01 eV and no symmetry, at 0 K and without vibrations, dispersion or spin–orbit coupling. Each charge starts from its own lowest site, structure and spin, which a search of many sites, rebonded shapes and random moves had found in r²SCAN and HSE06, without strain and with an older build. HSE06 relaxed the atoms to 0.005 eV/Å without strain, and to 0.01 at each strain of the series. DD-r²SCAN and r²SCAN each moved the atoms again, without strain. Each method has its own lattice and elastic constants, and its cutoff's middle is 510 eV in HSE06, 570 eV in DD-r²SCAN and 570 eV in r²SCAN. DD-r²SCAN is a dielectric-dependent global hybrid on r²SCAN, whose 32.2% of exact exchange is the inverse of r²SCAN's optical permittivity. G₀W₀ gives only the slope of the host's gap, on r²SCAN's orbitals and lattice and among 4×4×4 k-points. Each relaxed cell was searched for lower electronic states. A strained one starts from the unstrained structure and magnetic order, so another form may come lower under strain. Dipoles come from the stress less the perfect supercell's, averaged over the defect's own symmetry. Charged formation energies have Kumagai and Oba's correction, with r²SCAN's static permittivity and its slope in the strain. Their dipoles take the band edge's own slope, in place of the program's estimated offset.", "known_error": "Against measurements, and as a share of their mean size, HSE06 missed the volumes of 12 dopants in Si, Ge, GaAs and diamond by 20% on average, the pressure shifts of 16 levels in Si, Ge, GaAs and InP by 19%, and the traceless dipoles of 6 defects in Si and diamond by 26%, with every clear sign right. Most of those levels' shifts are largely the band's own. No other host was checked, and so no oxide or nitride.", "definitions": "Strain and stress are positive in tension. The conventional cell's a lies along x and its b in the plane of x and y, and tensors are listed as xx, yy, zz, yz, xz and xy. The elastic dipole is minus the formation energy's slope in the strain, with the atoms' chemical potentials fixed. The relaxation volume is that energy's slope in the pressure, where 1 Å³ is 6.24 meV/GPa. It's the crystal's change of volume at a fixed number of sites. An atom's listed neighbours are only its nearest, and may leave out bonds that are over about a tenth longer. A charged defect's values depend on where its electrons go, and have the Fermi level tied to the valence band's top unless they name the conduction band. Where a strain splits either edge, dipoles and slopes take its mean, while the series takes the highest valence state and the lowest conduction one. Under biaxial strain the crystal is a film on the named plane with a free face, and under uniaxial stress a bar along the named direction with free sides, both by linear elasticity. Slopes are for the printed orientation under each equivalent plane or direction. The series takes at each sign the one that lowers the energy most, as if the defect could turn. The values hold only for the printed form and its copies under the host's symmetry. Any form on an unlike site or along an unlike bond wasn't strained, though it can lie close in energy and have slopes of the other sign.", "notes": ["By the search it can also take the charge -1, at which it wasn't strained."], "host_crystal": {"space_group": "R-3c", "a_b_c_Å": {"HSE06": [4.753, 4.753, 12.98], "DD-r²SCAN": [4.719, 4.719, 12.89], "r²SCAN": [4.759, 4.759, 12.996]}, "volume_per_atom_Å3": {"HSE06": 8.46, "DD-r²SCAN": 8.29, "r²SCAN": 8.5}, "bulk_modulus_GPa": {"HSE06": 258, "DD-r²SCAN": 277, "r²SCAN": 255}, "elastic_constants_in_HSE06_GPa": {"C11": 500, "C12": 166, "C13": 121, "C14": 21, "C24": -21, "C33": 503, "C44": 150, "C56": 21, "C66": 167}, "band_gap_eV": {"HSE06": 8.17, "DD-r²SCAN": 10.51, "r²SCAN": 7.15}, "gap_under_pressure_meV_per_GPa": {"HSE06": 51.3, "DD-r²SCAN": 50.2, "r²SCAN": 49.6, "G₀W₀": 56.8}, "dipole_to_add_per_unit_charge_for_the_conduction_band_in_HSE06_eV": [17.6, 17.6, 5.3, 0.0, 0.0, 0.0]}, "states": [{"charge": 1, "net_spin_μB": 0, "structure_in_HSE06": {"point_group_within_0.1_Å": "2", "in_words": "One Cl has 4 Al at 2.13 to 2.25 Å, and lies 0.15 Å from a site of O, which in the perfect crystal has 4 neighbours at a mean 1.91 Å. The host's other largest moves are Al by 0.35 Å and Al by 0.35 Å.", "nearest_atoms_Å": ["Cl 0.00 0.00 0.00", "Al -1.88 -0.01 1.01", "Al 0.93 -1.63 -1.01", "Al 0.90 1.47 -1.45", "Al 0.83 1.51 1.45"]}, "Bader_charges_and_volumes_in_HSE06": "Cl -0.93 e and 16.2 Å³; the perfect host's Al +2.59 e and 3.1 Å³; the perfect host's O -1.72 e and 12.0 Å³", "elastic_dipole_eV": {"HSE06": [15.5, 15.7, 23.7, 3.9, -6.7, 0.2], "DD-r²SCAN": [16.5, 16.8, 25.0, 4.1, -7.1, 0.2], "r²SCAN": [15.6, 15.8, 24.0, 3.9, -6.7, 0.2]}, "relaxation_volume_Å3": {"HSE06": 11.5, "DD-r²SCAN": 11.4, "r²SCAN": 11.7}, "relaxation_volume_with_the_Fermi_level_at_the_conduction_band_Å3": {"HSE06": 19.7, "DD-r²SCAN": 19.4, "r²SCAN": 19.7}, "slopes_of_the_formation_energy": {"meV_per_%_of_biaxial_strain": {"(0 0 1)": {"HSE06": -197, "DD-r²SCAN": -213, "r²SCAN": -201}}, "meV_per_%_of_strain_under_uniaxial_stress": {"[1 0 0], [0 1 0]": {"HSE06": -61, "DD-r²SCAN": -66, "r²SCAN": -63}, "[1 1 0]": {"HSE06": -86, "DD-r²SCAN": -93, "r²SCAN": -88}}}}], "agreement_of_the_methods": "Each of the defect's volumes and slopes has 3 methods. Of the 5 that aren't close to zero, they agree on every sign, and their range is a median 7% of the largest size.", "series_in_HSE06": {"hydrostatic_pressure": {"volume_change_%": [-1.5, 0.0, 1.5], "pressure_GPa": [3.99, 0.0, -3.74], "band_gap_eV": [8.369, 8.17, 7.973], "charge_+1": {"change_in_formation_energy_meV": [280, 0, -273], "the_same_at_the_conduction_band_meV": [479, 0, -470], "mean_distance_from_Cl_to_its_4_nearest_Al_Å": [2.18, 2.192, 2.205]}}, "biaxial_strain_on_(0 0 1)": {"strain_%": [-2.0, -1.0, 0.0, 1.0, 2.0], "stress_GPa": [-13.01, -6.29, 0.0, 5.88, 11.37], "volume_change_per_unit_strain": 1.52, "band_gap_eV": [8.594, 8.408, 8.17, 7.843, 7.519], "rise_of_the_valence_top_beyond_its_mean_slope_meV": [222, 88, 0, -2, -6], "charge_+1": {"change_in_formation_energy_meV": [625, 286, 0, -196, -391], "the_same_at_the_conduction_band_meV": [1049, 524, 0, -523, -1042], "mean_distance_from_Cl_to_its_4_nearest_Al_Å": [2.167, 2.18, 2.192, 2.205, 2.219]}}, "uniaxial_stress_along_[1 0 0]_unless_another_is_named": {"strain_%": [-1.0, 0.0, 1.0], "stress_GPa": [-4.3, 0.0, 4.23], "volume_change_per_unit_strain": 0.53, "band_gap_eV": [8.242, 8.17, 8.053], "rise_of_the_valence_top_beyond_its_mean_slope_meV": [40, 0, 0], "charge_+1": {"direction": ["[1 0 0]", null, "[1 1 0]"], "change_in_formation_energy_meV": [102, 0, -86], "the_same_at_the_conduction_band_meV": [174, 0, -203], "mean_distance_from_Cl_to_its_4_nearest_Al_Å": [2.189, 2.192, 2.199]}}}, "run_times": ["HSE06 relaxation and search for lower states of the perfect supercell, in the DFT code (190 atoms): 35 s on one H200.", "HSE06 relaxation and search for lower states, in the DFT code (190 atoms): 31 s on one H200.", "HSE06 relaxations and searches for lower states under strain of the perfect supercell, in the DFT code (190 atoms): 43 s on one H100.", "HSE06 relaxations and searches for lower states under strain of the perfect supercell, in the DFT code, 3 runs (190 atoms): 38 to 74 s each on one H200.", "HSE06 relaxations and searches for lower states under strain, in the DFT code (190 atoms): 162 s on one H200.", "DD-r²SCAN relaxation and search for lower states of the perfect supercell, in the DFT code (190 atoms): 36 s on one H200.", "DD-r²SCAN relaxation and search for lower states, in the DFT code (190 atoms): 37 s on one H100.", "r²SCAN relaxation and search for lower states of the perfect supercell, in the DFT code (190 atoms): 118 s on 8 vCPUs (AMD EPYC).", "r²SCAN relaxation and search for lower states, in the DFT code (190 atoms): 129 s on 8 vCPUs (AMD EPYC)."]}